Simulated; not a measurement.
{"series": "Wet etching by HF₂⁻ with NH₄⁺, with 3 further water molecules: Ge–H, with SiH₃ or GeH₃ on the centre", "what_changes": "the number of GeH₃ groups on the centre", "about": "These values are gathered from the members' own records, and the series may have further members that aren't given here. A pair of members is compared in the methods that have both. The methods disagree on it if two put it in opposite orders, each by more than any stated margin, and it's otherwise too close to tell if one is within that margin. Signs are counted likewise. A percentage is null where the mean size is within the margin. Agreement between methods doesn't show that they're right.", "quantities": [{"quantity": "the free-energy barrier at 25 °C, in kJ/mol, as the largest rise from the separate reactants, their complex or an intermediate", "methods_and_checks": ["Each cluster is a free molecule, whose name gives the bond that breaks after a dash, or as atoms 1 and 2 of its SMILES, and one step's rate isn't a film's etch rate. The functionals' values are def2-TZVPD single points by PySCF 2.15.1, in SMD water unless another continuum is named, on B3LYP-D4's structures, which a learned potential proposed, and with B3LYP-D4's vibrations. Any CCSD(T) is Psi4 1.11's DLPNO, with MP2's correction to the basis limit and ωB97M-V's solvation. The separate reactants are the cluster alone, and the etchant with its waters, each at 1 mol/L but for water, which is pure. Every method's barrier is along the path whose top is the lowest found by ωB97M-V, though it may start from a minimum beside that path, and every method's highest free energy is on that same path, which needn't be the lowest by the other methods. These calculations missed their check against measurements. ωB97M-V's barriers are 13 kJ/mol (17%) off on average for molecules in water, and order 49 of 53 clearly different pairs rightly, but its differences are about as far off as the measured ones are large. Against films' etch rates it's 27 kJ/mol (30%) off for Si, Ge and their compounds, and 44 (54%) too low for metals' oxides. It orders only 24 of 35 clear pairs of films rightly, and wrongly makes nitride faster than silica in dilute HF, and Ge slower than Si in H₂O₂.", "The etchant's parts start together, and the cost of bringing them together from a dilute bath is left out."], "members": [{"member": "Ge(SiH₃)₃–H", "note": "Direct. Its zero leaves out the coming together of HF₂⁻ and NH₄⁺ from a dilute bath, whose free energy is +11 kJ/mol by ωB97M-V at 1 mol/L, from three waters round each.", "ωB97M-V": 135.4, "PBE0-D3(BJ)": 136.7, "r²SCAN-D4": 125.0, "LC-ωPBE-D3(BJ)": 139.4, "ωB97M-V in C-PCM": 143.8}, {"member": "Ge(GeH₃)₃–H", "note": "Direct. Its zero leaves out the coming together of HF₂⁻ and NH₄⁺ from a dilute bath, whose free energy is +11 kJ/mol by ωB97M-V at 1 mol/L, from three waters round each.", "ωB97M-V": 132.8, "PBE0-D3(BJ)": 132.7, "r²SCAN-D4": 121.2, "LC-ωPBE-D3(BJ)": 135.9, "ωB97M-V in C-PCM": 147.2}], "agreement": {"margin": 4.0, "all methods": {"on_each_member's_sign": {"agree": 2, "disagree": 0}, "on_each_pair's_order": {"agree": 0, "disagree": 0, "too_close_to_tell": 1}}, "PBE0-D3(BJ) against ωB97M-V": {"on_each_member's_sign": {"agree": 2, "disagree": 0}, "on_each_pair's_order": {"agree": 0, "disagree": 0, "too_close_to_tell": 1}, "mean_difference": 0.6, "mean_absolute_difference_as_percent_of_the_mean_size": 0.5, "mean_absolute_difference_in_changes_between_members_as_percent_of_their_mean_size": null}, "r²SCAN-D4 against ωB97M-V": {"on_each_member's_sign": {"agree": 2, "disagree": 0}, "on_each_pair's_order": {"agree": 0, "disagree": 0, "too_close_to_tell": 1}, "mean_difference": -11.0, "mean_absolute_difference_as_percent_of_the_mean_size": 8.2, "mean_absolute_difference_in_changes_between_members_as_percent_of_their_mean_size": null}, "LC-ωPBE-D3(BJ) against ωB97M-V": {"on_each_member's_sign": {"agree": 2, "disagree": 0}, "on_each_pair's_order": {"agree": 0, "disagree": 0, "too_close_to_tell": 1}, "mean_difference": 3.55, "mean_absolute_difference_as_percent_of_the_mean_size": 2.6, "mean_absolute_difference_in_changes_between_members_as_percent_of_their_mean_size": null}, "ωB97M-V in C-PCM against ωB97M-V": {"on_each_member's_sign": {"agree": 2, "disagree": 0}, "on_each_pair's_order": {"agree": 0, "disagree": 0, "too_close_to_tell": 1}, "mean_difference": 11.4, "mean_absolute_difference_as_percent_of_the_mean_size": 8.5, "mean_absolute_difference_in_changes_between_members_as_percent_of_their_mean_size": null}}}, {"quantity": "the path's highest free energy above the separate reactants at 25 °C, in kJ/mol", "methods_and_checks": ["Each cluster is a free molecule, whose name gives the bond that breaks after a dash, or as atoms 1 and 2 of its SMILES, and one step's rate isn't a film's etch rate. The functionals' values are def2-TZVPD single points by PySCF 2.15.1, in SMD water unless another continuum is named, on B3LYP-D4's structures, which a learned potential proposed, and with B3LYP-D4's vibrations. Any CCSD(T) is Psi4 1.11's DLPNO, with MP2's correction to the basis limit and ωB97M-V's solvation. The separate reactants are the cluster alone, and the etchant with its waters, each at 1 mol/L but for water, which is pure. Every method's barrier is along the path whose top is the lowest found by ωB97M-V, though it may start from a minimum beside that path, and every method's highest free energy is on that same path, which needn't be the lowest by the other methods. These calculations missed their check against measurements. ωB97M-V's barriers are 13 kJ/mol (17%) off on average for molecules in water, and order 49 of 53 clearly different pairs rightly, but its differences are about as far off as the measured ones are large. Against films' etch rates it's 27 kJ/mol (30%) off for Si, Ge and their compounds, and 44 (54%) too low for metals' oxides. It orders only 24 of 35 clear pairs of films rightly, and wrongly makes nitride faster than silica in dilute HF, and Ge slower than Si in H₂O₂.", "The etchant's parts start together, and the cost of bringing them together from a dilute bath is left out."], "members": [{"member": "Ge(SiH₃)₃–H", "ωB97M-V": 135.4, "PBE0-D3(BJ)": 136.7, "r²SCAN-D4": 125.0, "LC-ωPBE-D3(BJ)": 139.4, "ωB97M-V in C-PCM": 143.8}, {"member": "Ge(GeH₃)₃–H", "ωB97M-V": 132.8, "PBE0-D3(BJ)": 132.7, "r²SCAN-D4": 121.2, "LC-ωPBE-D3(BJ)": 135.9, "ωB97M-V in C-PCM": 147.2}], "agreement": {"margin": 4.0, "all methods": {"on_each_member's_sign": {"agree": 2, "disagree": 0}, "on_each_pair's_order": {"agree": 0, "disagree": 0, "too_close_to_tell": 1}}, "PBE0-D3(BJ) against ωB97M-V": {"on_each_member's_sign": {"agree": 2, "disagree": 0}, "on_each_pair's_order": {"agree": 0, "disagree": 0, "too_close_to_tell": 1}, "mean_difference": 0.6, "mean_absolute_difference_as_percent_of_the_mean_size": 0.5, "mean_absolute_difference_in_changes_between_members_as_percent_of_their_mean_size": null}, "r²SCAN-D4 against ωB97M-V": {"on_each_member's_sign": {"agree": 2, "disagree": 0}, "on_each_pair's_order": {"agree": 0, "disagree": 0, "too_close_to_tell": 1}, "mean_difference": -11.0, "mean_absolute_difference_as_percent_of_the_mean_size": 8.2, "mean_absolute_difference_in_changes_between_members_as_percent_of_their_mean_size": null}, "LC-ωPBE-D3(BJ) against ωB97M-V": {"on_each_member's_sign": {"agree": 2, "disagree": 0}, "on_each_pair's_order": {"agree": 0, "disagree": 0, "too_close_to_tell": 1}, "mean_difference": 3.55, "mean_absolute_difference_as_percent_of_the_mean_size": 2.6, "mean_absolute_difference_in_changes_between_members_as_percent_of_their_mean_size": null}, "ωB97M-V in C-PCM against ωB97M-V": {"on_each_member's_sign": {"agree": 2, "disagree": 0}, "on_each_pair's_order": {"agree": 0, "disagree": 0, "too_close_to_tell": 1}, "mean_difference": 11.4, "mean_absolute_difference_as_percent_of_the_mean_size": 8.5, "mean_absolute_difference_in_changes_between_members_as_percent_of_their_mean_size": null}}}]}